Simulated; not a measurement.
{"material": "Cm ScAl₃N₄(010) [wurtzite (11-20)] on Pmc2₁ InGaN₂(010) [wurtzite (10-10)]", "family": "junctions of semiconductors and insulators", "design": {"substrate": "InGaN2", "film": "ScAl3N4", "fit": 1}, "method": "One abrupt interface between two stoichiometric slabs in vacuum, at 0 K, with the film strained to the substrate. Indices are on the axes of each space group's standard setting. Each crystal was relaxed beforehand in r²SCAN+rVV10 in VASP. The learned potential PET-MAD ranked its faces and endings, and with D3 chose the arrangement, and but for magnetic metals and some other magnets set the film's thinning and inner displacements and each slab's far face, which DFT holds as they are. r²SCAN+rVV10 in our DFT code (PAW, 480 eV, dipole correction) relaxed up to 6 Å on each side of the interface, and the same atoms of each slab alone, for up to three pairs of endings. The values are those of the pair with the highest work of separation less the cost of its two cuts, which is the potential's less what the bare slabs gain in DFT. Band edges are those of the unstrained bulk crystals in HSE06, plus any spin–orbit shift from r²SCAN in VASP, lined up by the atoms' potentials in each slab's middle, and followed to the interface along any field there.", "check_against_measurements": {"summary": "The valence offsets were compared with published measurements on 103 pairs, whatever face was measured, and the conduction offsets on 40, many of them derived from measured gaps. They were 0.91 and 0.93 eV off (root mean square). Half of the valence offsets were within 0.38 eV, but 19 missed by over 1 eV, and the worst by 3.9 eV. Sorted afterwards, those with a face that is said to be made neutral by a partly filled plane, or with a warning of a field, did no better than predicting no change, and those with a gap of over 6 eV were about 1.2 eV off. The work and the dipole are unchecked. About a fifth of the library was added after this comparison: most of its magnets, ordered alloys and semimetals, every crystal of over 24 atoms, and those with Pr, Nd or a noble gas.", "properties": {"valence offset": {"bar": "missed, with a mean error in a change of 0.92 eV, against a bar of 0.35 and 1.76 for predicting no change", "least_change_taken_as_resolved": "0.95 eV"}, "conduction offset": {"bar": "missed, with a mean error in a change of 0.70 eV, against a bar of 0.35 and 1.42 for predicting no change", "least_change_taken_as_resolved": "0.95 eV"}}}, "known_limit": "Our DFT code often warns that a k-mesh, which is shifted off Γ, lacks the crystal's symmetry. For 107 bulk crystals with that warning, the HSE06 gaps were within 0.1 eV of VASP's. Its effect on the slabs is untested.", "warnings": ["Under this face, InGaN₂'s ordered cell has planes with unlike shares of In and Ga, where a random alloy's are alike. So its bare levels and the values belong to this ordering and ending, and needn't be the alloy's.", "InGaN₂ is a small ordered cell, which stands for a crystal whose mixed atoms are usually disordered. Its gap and band edges may differ from a random one's by a few tenths of an eV.", "ScAl₃N₄ is a small ordered cell, which stands for a crystal whose mixed atoms are usually disordered. Its gap and band edges may differ from a random one's by a few tenths of an eV.", "Nothing tests how far the two crystals would react in time, or whether this interface could be grown. Other faces, endings or oxygen contents can give very different values."], "substrate": {"formula": "InGaN2", "space_group": "Pmc2_1", "lattice_lengths_A": [3.341, 5.848, 5.45], "face": "(010)", "cells_in_the_ending": 1, "outer_planes_before_relaxing": "InN, GaN at 1.0 Å, GaN at 2.8 Å", "on_the_relaxed_bare_face": "each element's outermost atom lies at a depth of 0.0 Å for N, 0.2 Å for In and 0.8 Å for Ga", "hse06_gap_eV": 1.59, "r2scan_rvv10_gap_without_spin_orbit_coupling_eV": 0.82, "spin_orbit_coupling_included": true, "bare_ionisation_energy_eV": 5.83, "bare_electron_affinity_eV": 4.23}, "film": {"formula": "ScAl3N4", "space_group": "Cm", "lattice_lengths_A": [11.554, 3.202, 5.592], "face": "(010)", "cells_in_the_ending": 1, "outer_planes_before_relaxing": "ScAl₃N₄, ScAl₃N₄ at 1.6 Å", "on_the_relaxed_bare_face": "each element's outermost atom lies at a depth of 0.0 Å for Sc, 0.1 Å for N and 0.4 Å for Al", "note": "The lattice lengths are the unstrained crystal's, and the bare levels the strained film's.", "hse06_gap_eV": 5.04, "r2scan_rvv10_gap_without_spin_orbit_coupling_eV": 4.23, "spin_orbit_coupling_included": false, "bare_ionisation_energy_eV": 6.0, "bare_electron_affinity_eV": 0.96}, "fit": "1 cell of ScAl₃N₄(010) on 3 of InGaN₂(010), with [001] along [001], in 54.6 Å² and 192 atoms; the film is strained by −0.9% and −2.5% in the plane and +1.5% along its normal", "values": {"valence_offset_eV": -0.67, "conduction_offset_eV": 2.77, "work_of_separation_J_per_m2": 1.91, "shortest_distance_across_A": 1.95, "interface_dipole_eV": -0.5, "alignment": "straddling (type I), with the lower conduction edge in InGaN₂ and the higher valence edge in InGaN₂"}, "standard_errors": {"work_of_separation_J_per_m2": 0.02, "valence_offset_eV": 0.05, "conduction_offset_eV": 0.05, "interface_dipole_eV": 0.32, "shortest_distance_across_A": 0.01}, "definitions": {"valence_offset_eV": "The film's valence edge less the substrate's.", "conduction_offset_eV": "The film's conduction edge less the substrate's.", "work_of_separation_J_per_m2": "The energy to part the interface into two relaxed slabs, with the film still strained.", "shortest_distance_across_A": "The shortest distance between an atom of the substrate and one of the film.", "interface_dipole_eV": "How far joining raises the film's levels against the substrate's, from where a common vacuum level puts them.", "standard_errors": "Rough allowances for tied endings, a field in a slab, charge in r²SCAN's bands or a semimetal's gap on the k-mesh. They aren't statistical, and leave out the method's own error."}, "search": ["the learned potential PET-MAD, with D3's dispersion, relaxed 32 placings of 2 pairs of endings, and has a work of separation of 1.90 J/m² for this one", "InGaN₂ ends, before relaxing and in one cell of its face, in InN, GaN at 1.0 Å, GaN at 2.8 Å", "ScAl₃N₄ ends, before relaxing and in one cell of its face, in ScAl₃N₄, ScAl₃N₄ at 1.6 Å", "InGaN₂'s indices are on its ordered cell's axes, and its (010) is the (10-10) face of its parent wurtzite", "ScAl₃N₄'s indices are on its ordered cell's axes, and its (010) is the (11-20) face of its parent wurtzite"], "other_endings": ["in the same DFT with InGaN₂ ending in GaN, InN at 1.0 Å, which ranks 0.02 J/m² behind: valence offset −0.57 eV, conduction offset +2.88 eV, dipole −1.13 eV and work of separation 1.94 J/m², with a bare ionisation energy of 6.56 eV for InGaN₂ and Al–N nearest across (its joined cell's furthest atom, of Ga, moved 0.54 Å)", "another pair of endings ties with the first, in this ranking or in the potential's alone, so its values could have come first"], "bonding": "shortest distance across 1.95 Å (Al–N, the film's atom first); contacts within 1.17 times their covalent radii and 0.7 Å of both atoms' shortest: Al–N 1.8 per nm² at 1.95 Å, N–In 3.7 per nm² at 2.14–2.29 Å, Sc–N 3.7 per nm² at 2.38–2.52 Å, Sc–Ga 1.8 per nm² at 2.90 Å, Al–In 1.8 per nm² at 2.91 Å", "structure": {"cell_A": [[0.0, 5.45, 0.0], [-10.023, 0.0, 0.0], [0.0, 0.0, 56.0]], "symbols": "In N Ga N N Ga N In In N Ga N N Ga N In In N Ga N N Ga N In In N Ga N N Ga N In In N Ga N N Ga N In In N Ga N N Ga N In In N Ga N N Ga N In In N Ga N N Ga N In In N Ga N N Ga N In In N Ga N N Ga N In In N Ga N N Ga N In In N Ga N N Ga N In Sc Al Al Al N N N N Sc Al Al Al N N N N Sc Al Al Al N N N N Sc Al Al Al N N N N Sc Al Al Al N N N N Sc Al Al Al N N N N Sc Al Al Al N N N N Sc Al Al Al N N N N Sc Al Al Al N N N N Sc Al Al Al N N N N Sc Al Al Al N N N N Sc Al Al Al N N N N", "substrate_atoms": 96, "positions_from_the_learned_potential_A": [[-6.68, 5.25, 7.49], [-6.68, 3.22, 7.27], [-5.01, 2.71, 8.1], [-5.01, 0.78, 8.31], [-5.01, 3.5, 9.96], [-5.01, 5.43, 10.13], [-6.68, 0.57, 10.98], [-6.68, 2.74, 11.03], [-6.68, 5.45, 13.06], [-6.68, 3.28, 13.13], [-5.01, 2.72, 14.04], [-5.01, 0.77, 14.14], [-5.01, 3.5, 15.81], [-5.01, 5.44, 15.91], [-6.68, 0.55, 16.82], [-6.68, 2.72, 16.89], [-6.68, 5.45, 18.91], [-6.68, 3.28, 18.98], [-5.01, 2.72, 19.89], [-5.01, 0.77, 19.98], [-5.01, 3.5, 21.66], [-5.01, 5.44, 21.76], [-6.68, 0.55, 22.67], [-6.68, 2.72, 22.74], [-6.77, 0.01, 24.75], [-6.74, 3.29, 24.81], [-5.05, 2.74, 25.59], [-5.03, 0.81, 25.64], [-5.04, 3.55, 27.35], [-5.05, 0.04, 27.38], [-6.52, 0.54, 28.52], [-6.54, 2.66, 28.59], [-3.34, 5.25, 7.49], [-3.34, 3.22, 7.27], [-1.67, 2.71, 8.1], [-1.67, 0.78, 8.31], [-1.67, 3.5, 9.96], [-1.67, 5.43, 10.13], [-3.34, 0.57, 10.98], [-3.34, 2.74, 11.03], [-3.34, 5.45, 13.06], [-3.34, 3.28, 13.13], [-1.67, 2.72, 14.04], [-1.67, 0.77, 14.14], [-1.67, 3.5, 15.81], [-1.67, 5.44, 15.91], [-3.34, 0.55, 16.82], [-3.34, 2.72, 16.89], [-3.34, 5.45, 18.91], [-3.34, 3.28, 18.98], [-1.67, 2.72, 19.89], [-1.67, 0.77, 19.98], [-1.67, 3.5, 21.66], [-1.67, 5.44, 21.76], [-3.34, 0.55, 22.67], [-3.34, 2.72, 22.74], [-3.29, 0.01, 24.74], [-3.31, 3.29, 24.8], [-1.62, 2.73, 25.67], [-1.65, 0.79, 25.88], [-1.63, 3.53, 27.45], [-1.7, 0.01, 27.72], [-3.47, 0.57, 28.4], [-3.36, 2.61, 28.16], [-0.0, 5.25, 7.49], [-10.02, 3.22, 7.27], [-8.35, 2.71, 8.1], [-8.35, 0.78, 8.31], [-8.35, 3.5, 9.96], [-8.35, 5.43, 10.13], [-10.02, 0.57, 10.98], [-10.02, 2.74, 11.03], [0.0, 5.45, 13.06], [0.0, 3.28, 13.13], [-8.35, 2.72, 14.04], [-8.35, 0.77, 14.14], [-8.35, 3.5, 15.81], [-8.35, 5.44, 15.91], [0.0, 0.55, 16.82], [0.0, 2.72, 16.89], [0.0, 5.45, 18.91], [0.0, 3.28, 18.98], [-8.35, 2.72, 19.89], [-8.35, 0.77, 19.98], [-8.35, 3.5, 21.66], [-8.35, 5.44, 21.76], [0.0, 0.55, 22.67], [0.0, 2.72, 22.74], [-10.0, 0.01, 24.8], [-9.98, 3.28, 24.84], [-8.35, 2.71, 25.83], [-8.37, 0.76, 25.98], [-8.33, 3.47, 27.67], [-8.29, 5.44, 27.84], [-0.05, 0.52, 28.75], [-0.05, 2.67, 28.62], [-0.04, 2.64, 48.73], [-2.28, 0.87, 48.16], [-4.85, 2.33, 48.3], [-7.41, 0.95, 48.25], [-0.53, 0.69, 48.47], [-3.05, 2.49, 48.37], [-5.67, 0.79, 48.67], [-8.12, 2.58, 48.38], [-5.03, 5.24, 47.02], [-7.47, 3.43, 46.88], [-9.94, 5.28, 46.93], [-2.45, 3.46, 46.87], [-5.56, 3.28, 46.89], [-8.0, 5.27, 46.86], [-0.6, 3.54, 47.0], [-2.96, 5.26, 46.82], [-10.0, 2.57, 45.32], [-2.38, 0.69, 45.22], [-4.94, 2.5, 45.26], [-7.47, 0.73, 45.23], [-0.48, 0.58, 45.27], [-2.99, 2.52, 45.26], [-5.6, 0.77, 45.33], [-7.94, 2.56, 45.24], [-4.97, 5.28, 43.65], [-7.38, 3.4, 43.65], [-9.95, 5.22, 43.65], [-2.46, 3.43, 43.65], [-5.48, 3.3, 43.65], [-8.0, 5.23, 43.65], [-0.61, 3.51, 43.65], [-2.9, 5.28, 43.65], [-9.98, 2.55, 42.03], [-2.37, 0.67, 42.02], [-4.94, 2.5, 42.03], [-7.48, 0.71, 42.02], [-0.47, 0.58, 42.03], [-2.99, 2.51, 42.02], [-5.63, 0.79, 42.03], [-7.91, 2.55, 42.02], [-4.97, 5.28, 40.4], [-7.38, 3.4, 40.4], [-9.95, 5.22, 40.4], [-2.46, 3.43, 40.4], [-5.48, 3.3, 40.4], [-8.0, 5.23, 40.4], [-0.61, 3.51, 40.4], [-2.9, 5.28, 40.4], [-9.98, 2.55, 38.77], [-2.37, 0.67, 38.77], [-4.94, 2.5, 38.77], [-7.48, 0.71, 38.77], [-0.47, 0.58, 38.77], [-2.99, 2.51, 38.77], [-5.63, 0.79, 38.77], [-7.91, 2.55, 38.77], [-4.97, 5.28, 37.15], [-7.38, 3.4, 37.15], [-9.95, 5.22, 37.15], [-2.46, 3.43, 37.15], [-5.48, 3.3, 37.15], [-8.0, 5.23, 37.15], [-0.61, 3.51, 37.15], [-2.9, 5.28, 37.15], [-10.0, 2.56, 35.5], [-2.38, 0.68, 35.57], [-4.94, 2.5, 35.51], [-7.46, 0.7, 35.54], [-0.48, 0.58, 35.52], [-3.0, 2.51, 35.56], [-5.6, 0.77, 35.47], [-7.93, 2.54, 35.57], [-4.98, 5.3, 33.76], [-7.4, 3.42, 34.02], [-9.97, 5.24, 33.87], [-2.5, 3.45, 33.98], [-5.51, 3.31, 33.87], [-8.02, 5.24, 33.96], [-0.64, 3.51, 33.83], [-2.93, 5.28, 34.02], [-10.02, 2.56, 32.19], [-2.44, 0.68, 32.39], [-4.99, 2.51, 32.2], [-7.52, 0.73, 32.32], [-0.57, 0.6, 32.24], [-3.05, 2.47, 32.38], [-5.68, 0.81, 32.08], [-7.99, 2.53, 32.45], [-5.04, 5.42, 30.28], [-7.36, 3.67, 31.2], [-9.98, 5.27, 30.57], [-2.42, 3.61, 31.09], [-5.67, 3.36, 30.58], [-8.2, 5.18, 30.93], [-0.71, 3.51, 30.48], [-3.23, 5.15, 31.09]], "relaxed_positions_A": [[-6.68, 5.25, 7.49], [-6.68, 3.22, 7.27], [-5.01, 2.71, 8.1], [-5.01, 0.78, 8.31], [-5.01, 3.5, 9.96], [-5.01, 5.43, 10.13], [-6.68, 0.57, 10.98], [-6.68, 2.74, 11.03], [-6.68, 5.45, 13.06], [-6.68, 3.28, 13.13], [-5.01, 2.72, 14.04], [-5.01, 0.77, 14.14], [-5.01, 3.5, 15.81], [-5.01, 5.44, 15.91], [-6.68, 0.55, 16.82], [-6.68, 2.72, 16.89], [-6.68, 5.45, 18.91], [-6.68, 3.28, 18.98], [-5.01, 2.72, 19.89], [-5.01, 0.77, 19.98], [-5.01, 3.5, 21.66], [-5.01, 5.44, 21.76], [-6.68, 0.55, 22.67], [-6.68, 2.72, 22.74], [-6.77, 0.01, 24.75], [-6.74, 3.29, 24.82], [-5.04, 2.73, 25.6], [-5.03, 0.81, 25.63], [-5.03, 3.55, 27.34], [-5.04, 0.04, 27.38], [-6.52, 0.54, 28.52], [-6.53, 2.66, 28.58], [-3.34, 5.25, 7.49], [-3.34, 3.22, 7.27], [-1.67, 2.71, 8.1], [-1.67, 0.78, 8.31], [-1.67, 3.5, 9.96], [-1.67, 5.43, 10.13], [-3.34, 0.57, 10.98], [-3.34, 2.74, 11.03], [-3.34, 5.45, 13.06], [-3.34, 3.28, 13.13], [-1.67, 2.72, 14.04], [-1.67, 0.77, 14.14], [-1.67, 3.5, 15.81], [-1.67, 5.44, 15.91], [-3.34, 0.55, 16.82], [-3.34, 2.72, 16.89], [-3.34, 5.45, 18.91], [-3.34, 3.28, 18.98], [-1.67, 2.72, 19.89], [-1.67, 0.77, 19.98], [-1.67, 3.5, 21.66], [-1.67, 5.44, 21.76], [-3.34, 0.55, 22.67], [-3.34, 2.72, 22.74], [-3.28, 0.01, 24.75], [-3.31, 3.29, 24.8], [-1.63, 2.73, 25.68], [-1.65, 0.79, 25.89], [-1.63, 3.53, 27.45], [-1.7, 0.01, 27.72], [-3.47, 0.57, 28.4], [-3.36, 2.62, 28.18], [-0.0, 5.25, 7.49], [-10.02, 3.22, 7.27], [-8.35, 2.71, 8.1], [-8.35, 0.78, 8.31], [-8.35, 3.5, 9.96], [-8.35, 5.43, 10.13], [-10.02, 0.57, 10.98], [-10.02, 2.74, 11.03], [0.0, 5.45, 13.06], [0.0, 3.28, 13.13], [-8.35, 2.72, 14.04], [-8.35, 0.77, 14.14], [-8.35, 3.5, 15.81], [-8.35, 5.44, 15.91], [0.0, 0.55, 16.82], [0.0, 2.72, 16.89], [0.0, 5.45, 18.91], [0.0, 3.28, 18.98], [-8.35, 2.72, 19.89], [-8.35, 0.77, 19.98], [-8.35, 3.5, 21.66], [-8.35, 5.44, 21.76], [0.0, 0.55, 22.67], [0.0, 2.72, 22.74], [-10.0, 0.02, 24.81], [-9.98, 3.28, 24.84], [-8.35, 2.71, 25.84], [-8.37, 0.76, 25.98], [-8.32, 3.48, 27.67], [-8.29, 5.44, 27.84], [-0.05, 0.52, 28.75], [-0.05, 2.67, 28.62], [-0.04, 2.64, 48.75], [-2.28, 0.87, 48.17], [-4.85, 2.33, 48.31], [-7.42, 0.95, 48.27], [-0.53, 0.69, 48.48], [-3.05, 2.49, 48.39], [-5.67, 0.79, 48.68], [-8.12, 2.58, 48.39], [-5.03, 5.24, 47.04], [-7.47, 3.43, 46.9], [-9.94, 5.28, 46.95], [-2.45, 3.46, 46.89], [-5.56, 3.28, 46.9], [-8.0, 5.27, 46.88], [-0.6, 3.54, 47.02], [-2.96, 5.26, 46.83], [-10.0, 2.57, 45.33], [-2.38, 0.68, 45.24], [-4.94, 2.49, 45.28], [-7.47, 0.73, 45.25], [-0.49, 0.58, 45.29], [-2.99, 2.52, 45.27], [-5.6, 0.77, 45.34], [-7.94, 2.56, 45.25], [-4.97, 5.27, 43.67], [-7.38, 3.4, 43.66], [-9.95, 5.22, 43.67], [-2.47, 3.43, 43.67], [-5.48, 3.3, 43.67], [-8.0, 5.23, 43.66], [-0.61, 3.51, 43.67], [-2.9, 5.28, 43.66], [-9.98, 2.55, 42.04], [-2.37, 0.67, 42.04], [-4.94, 2.5, 42.04], [-7.48, 0.71, 42.04], [-0.47, 0.58, 42.04], [-2.99, 2.51, 42.04], [-5.63, 0.79, 42.04], [-7.91, 2.55, 42.04], [-4.97, 5.27, 40.41], [-7.38, 3.4, 40.41], [-9.95, 5.22, 40.41], [-2.47, 3.43, 40.41], [-5.48, 3.3, 40.41], [-8.0, 5.23, 40.41], [-0.61, 3.51, 40.41], [-2.9, 5.28, 40.41], [-9.98, 2.55, 38.79], [-2.37, 0.67, 38.79], [-4.94, 2.5, 38.79], [-7.48, 0.71, 38.79], [-0.47, 0.58, 38.79], [-2.99, 2.51, 38.79], [-5.63, 0.79, 38.79], [-7.91, 2.55, 38.79], [-4.97, 5.27, 37.16], [-7.38, 3.4, 37.16], [-9.95, 5.22, 37.16], [-2.47, 3.43, 37.16], [-5.48, 3.3, 37.16], [-8.0, 5.23, 37.16], [-0.61, 3.51, 37.16], [-2.9, 5.28, 37.16], [-10.01, 2.56, 35.51], [-2.38, 0.68, 35.57], [-4.94, 2.5, 35.52], [-7.47, 0.7, 35.56], [-0.48, 0.57, 35.53], [-2.99, 2.51, 35.57], [-5.6, 0.77, 35.48], [-7.94, 2.54, 35.59], [-4.99, 5.29, 33.77], [-7.41, 3.41, 34.03], [-9.96, 5.24, 33.87], [-2.5, 3.45, 33.99], [-5.52, 3.3, 33.88], [-8.01, 5.24, 33.97], [-0.64, 3.51, 33.83], [-2.94, 5.27, 34.02], [-10.02, 2.55, 32.18], [-2.45, 0.67, 32.4], [-4.99, 2.5, 32.21], [-7.52, 0.72, 32.33], [-0.57, 0.6, 32.25], [-3.06, 2.47, 32.39], [-5.68, 0.8, 32.09], [-7.99, 2.52, 32.46], [-5.03, 5.42, 30.28], [-7.35, 3.66, 31.19], [-9.98, 5.27, 30.57], [-2.43, 3.61, 31.08], [-5.66, 3.36, 30.59], [-8.21, 5.17, 30.94], [-0.72, 3.51, 30.48], [-3.23, 5.15, 31.1]], "largest_force_eV_per_A": 0.03}, "run_times": ["structure search with the learned potential PET-MAD and D3 (192 atoms): 449 s on 16 vCPUs (AMD EPYC).", "r²SCAN+rVV10 potentials and edges of a bulk crystal in our DFT code, 2 runs (8 atoms): 4 s each on 16 vCPUs (AMD EPYC).", "HSE06 band edges of a bulk crystal in our DFT code, 2 runs (8 atoms): 8 to 22 s each on 16 vCPUs (AMD EPYC).", "r²SCAN+rVV10 relaxation of a slab in our DFT code, 5 runs (96 to 192 atoms): 79 to 395 s each on 16 vCPUs (AMD EPYC, Intel Xeon).", "r²SCAN+rVV10 single point of a slab in our DFT code, 5 runs (96 to 192 atoms): 37 to 304 s each on 16 vCPUs (AMD EPYC, Intel Xeon)."]}